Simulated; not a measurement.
{"formula": "BaBeO2", "space_group": "P3_121", "property": "relaxed structure and formation energy", "method": {"name": "r²SCAN", "program": "dft", "known_error": "On oxides and halides in our tests, it missed measured formation enthalpies by 0.07 eV per atom and volumes by 1% on average. Its competing phases and elements may have used any of our builds. Put on one zero, their energies agreed within 0.13 meV per atom in nine of ten, but about one magnetic run in fifty ended in another state."}, "notes": ["A learned potential took the relaxation's first steps, and DFT finished it. No distortion of lower symmetry was looked for, except any that an order of spins or orbitals brings, so the crystal may be unstable against one.", "The hull is built from a list of measured and predicted phases of these elements, in the same method. Most of those were relaxed by a learned potential and then loosely by DFT, which in a few left the potential's cell as it was.", "The formation energy is relative to bcc Ba, hcp Be and O₂ molecules.", "The gap in r²SCAN is typically 20 to 30% too narrow, by our tests."], "structure": {"cell": {"a": 5.492, "c": 6.398}, "sites": [["Ba", "3a", 0.3459, 0, "1/3"], ["Be", "3b", 0.4239, 0, "5/6"], ["O", "6c", 0.1857, 0.749, 0.9621]], "relaxed_in": "r²SCAN", "before_relaxation": {"source": "a guess, made by putting other elements into another crystal's structure, and relaxing or resizing it with learned potentials", "space_group": "P3_121", "cell": {"a": 5.493, "c": 6.415}, "sites": [["Ba", "3a", 0.3452, 0, "1/3"], ["Be", "3b", 0.4191, 0, "5/6"], ["O", "6c", 0.1856, 0.7507, 0.9614]]}}, "values": {"formation_energy_eV_per_atom": -2.757, "energy_above_hull_meV_per_atom": 160, "cohesive_energy_eV_per_atom": 5.64, "band_gap_eV": 4.75, "gap_is_direct": false, "least_direct_gap_eV": 4.81, "density_g_per_cm3": 5.32, "volume_Å3_per_atom": 13.93, "magnetic_order": "none", "dimensions_of_bonding": 3, "is_polar": false, "nearest_neighbours_Å": {"Be–O": 1.58, "Ba–O": 2.67}, "neighbours": {"Ba": "8 O at 2.67 to 2.88 Å", "Be": "4 O (2 at 1.58 and 2 at 2.03 Å, the nearest two 134° apart) [BeO₄ tetrahedron, uneven bonds, angles 102 to 134°]", "O": "2 Be at 1.58 and 2.03 Å (160° apart) and 4 Ba at 2.67 to 2.88 Å"}, "shortest_distances_of_other_pairs_Å": {"Ba–Be": 2.96, "Be–Be": 3.55, "Ba–Ba": 3.77}, "lowest_mixture_of_other_formulas": [{"formula": "BaBe2O3", "space_group": "Cmcm", "share_of_atoms": 0.6, "formation_energy_eV_per_atom": -2.944, "structure_is_from": "our own calculations"}, {"formula": "Ba3BeO4", "space_group": "R-3c", "share_of_atoms": 0.4, "formation_energy_eV_per_atom": -2.856, "structure_is_from": "our own calculations"}], "energy_above_that_mixture_meV_per_atom": 152}, "notes_on_the_results": {"notes": ["Through its 8 O, Ba shares faces with 4 Ba and 2 Be, edges with 2 Ba and 4 Be, and corners with 8 Ba and 2 Be. Through its 4 O, Be shares faces with 2 Ba, edges with 4 Ba, and corners with 2 Ba and 4 Be (Be–O–Be 160°).", "The crystal lies 160 meV per atom above another structure of this formula, one from our own calculations in space group Cmce. That structure has a formation energy of −2.917 eV per atom and 13.0 Å³ per atom, and is listed with 16 atoms in its primitive cell. On its own mesh of k-points, that structure's gap is 4.6 eV in r²SCAN.", "The relaxed crystal is itself among the listed phases, one built by analogy with a form of BaZnO₂.", "No moments survive from a start with parallel spins.", "The band gap is indirect, from a point near k = (0.2, 0, 0.46) to A. At their nearest, the two edges' k-points lie 0.27 Å⁻¹ apart. The least direct gap lies at a point near k = (0.12, 0, 0.43). Here k is in the reciprocal axes of the conventional cell."]}, "run_times": {"relaxation_and_ground_state": ["The learned potential PET-MAD, first guess at the structure, which DFT may not use (12 atoms): 9 s on 4 vCPUs (AMD EPYC).", "r²SCAN single point, 2 runs (12 atoms): 18 s (72 k-points, spin-polarised) and 22 s (288 k-points) on 4 vCPUs (Intel Xeon).", "r²SCAN relaxation (12 atoms, 72 k-points, 6 steps): 19 s on 4 vCPUs (Intel Xeon).", "r²SCAN single point with band energies, 3 runs (12 atoms, 72 k-points): from 13 s (bands at 15 k-points) to 27 s (bands at 79 k-points) on 4 vCPUs (Intel Xeon), summing to 62 s.", "Together these used 8.7 vCPU-minutes."]}}